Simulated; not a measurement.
{"what": "One Ar atom of 50 eV hits Si(100)-(2×1), with one Br on each dimer atom, at 75° from the normal, as an ion from a plasma would", "aimed_at": "point 2 of an evenly scattered sequence, travelling at 36° from the x axis", "series": "Other records change one of the energy, the projectile, the angle, the aim and the surface.", "method": "Born–Oppenheimer dynamics on r²SCAN forces from plane-wave PAW DFT in VASP, at a cutoff of 400 eV, with the PAW files Si_GW, H_GW, Br_GW and Ar_GW, the Γ point, Gaussian smearing of 0.08 eV and no dipole correction. Our script moved the atoms by velocity Verlet, with a varying time step. The slab was relaxed in r²SCAN, to forces of 0.04 eV/Å, and starts at rest, with no thermal or zero-point motion. The Ar arrives as a neutral atom with 50 eV far from the surface, and stands for an ion that has been neutralised on its way in. The atoms at the slab's back are on weak springs, with friction and a mass of at least 16 daltons, so that they take up the shock as a deep solid would. Atoms over 6.1 Å to the side of the first contact have a weaker friction, which takes up what would have spread sideways, unless the projectile has touched them or they're off their sites. Spin-polarised states are tried as atoms come loose. They're also tried every 70 steps while a bond is broken. If a trial's state is lower, and the atom or group that gains the moment is loose, that gets the difference back as motion, having been pulled back by too high a state. Otherwise the difference is lost. Whatever comes clear of the slab is taken out of the cell, and its energy is corrected for the rest of its way by calculating it and the slab apart. The run ends 60 fs after the last atom had 1 eV or was on its way out, or at a limit of time or steps. It goes on for up to 510 fs after the hardest collision while a halogen, or a projectile heavier than He, is driven in and most of the energy is potential, since it may then rebound. If a bond has changed, an atom other than H is over 2 Å from its place, or the slab has gained or lost an atom, it's then relaxed with its back held, which is a sudden quench.", "surface": "The slab was cut from the bulk crystal, with 7 atomic layers and an H-capped back. The lowest 2 layers and their H are held. For this impact it was repeated sideways, to 2 times the area and thickened by 2.7 Å of its crystal. The cell is Si₁₄₄Br₁₆H₃₂, over 236 Å², and 13.7 Å thick. Here only 64 atoms count as its back, and the rest are free.", "known_errors": "This is one trajectory, and no yield or mean. The first collision changes smoothly with the aim and the energy, but what leaves and what damage stays can change wholly with a shift of a few tenths of an Å, as a real surface's vibrations would bring. The surface is undamaged, where one under a plasma is soon disordered. The electrons stay in their ground state, so an ion's neutralisation energy and any heating of the electrons are left out. The usual cells' sizes and frictions were tested with the learned potential NEP89 and a ZBL repulsion, on 780 impacts of Ar at 25 to 75 eV on 13 surfaces, against cells of about 800 to 1,500 atoms, which for the amorphous ones were wider but no deeper. The projectile's fate was the same in 97%, and the energy that it kept differed by a mean 0.4% of the impact's. Where either cell lost an atom off its top, both lost as many in about 70%. The counts of broken bonds differed by 28% of their mean. This sort of impact hasn't been checked against measurements.", "depths": "Depths count down from the host's top, which is the highest atom of its own elements in the slab at rest, outside any loose molecule, and are negative above that. Bonds are judged by distance.", "first_atoms_near_the_line_of_flight_in_r²SCAN": [{"atom": "Br", "depth_Å": -2.1, "off_the_line_by_Å": 1.18, "bonded_to": "1 Si", "its_shortest_bond_Å": 2.22, "Bader_charge_e": -0.65}, {"atom": "Br", "depth_Å": -2.1, "off_the_line_by_Å": 0.66, "bonded_to": "1 Si", "its_shortest_bond_Å": 2.22, "Bader_charge_e": -0.65}, {"atom": "Si", "depth_Å": 0.01, "off_the_line_by_Å": 1.93, "bonded_to": "3 Si and 1 Br", "its_shortest_bond_Å": 2.22, "Bader_charge_e": 0.57}, {"atom": "Br", "depth_Å": -2.1, "off_the_line_by_Å": 1.46, "bonded_to": "1 Si", "its_shortest_bond_Å": 2.22, "Bader_charge_e": -0.65}], "outcome_in_r²SCAN": "The Ar is reflected, and keeps 45.95 eV (91.9% of its energy). Nothing else leaves within 229 fs. No bond is left broken or new.", "the_trajectory_in_r²SCAN": {"fs": 229, "steps": 217, "the_projectile's_greatest_depth_Å": -3.27, "its_closest_approaches_Å": {"Br": 1.85}, "what_came_clear": [{"what": "Ar", "through": "the top", "clear_after_fs": 168, "kinetic_energy_far_away_eV": 45.95, "degrees_from_the_normal": 75, "turned_by_degrees": 35, "cost_of_the_rest_of_its_way_when_taken_out_eV": 0.01}], "greatest_kinetic_energy_of_one_of_the_slab's_atoms_eV": {"Si": {"in_the_trajectory": 1.02, "from_a_head-on_collision_of_two_free_atoms": 48.48}, "Br": {"in_the_trajectory": 2.88, "from_a_head-on_collision_of_two_free_atoms": 44.44}}, "where_the_energy_is_at_the_end_eV": {"the_motion_of_all_that_left": 45.95, "the_motion_of_all_that_stayed": 2.13, "potential_energy": 1.34, "taken_up_by_friction": 0.57, "lost_by_the_total's_error": 0.01}, "some_steps": {"columns": ["fs", "the projectile's depth, Å", "its kinetic energy, eV", "its nearest atom, Å", "the slab's kinetic energy, eV", "the potential energy, eV"], "rows": [[0.8, -5.91, 50.02, "Br 3.92", 0.0, -0.02], [5.0, -5.74, 50.03, "Br 3.77", 0.0, -0.02], [9.2, -5.57, 50.04, "Br 3.72", 0.0, -0.02], [13.4, -5.4, 50.05, "Br 3.79", 0.0, -0.03], [17.6, -5.23, 50.07, "Br 3.80", 0.0, -0.03], [21.7, -5.06, 50.06, "Br 3.45", 0.0, -0.02], [25.9, -4.89, 50.02, "Br 3.19", 0.0, 0.03], [30.1, -4.73, 49.96, "Br 3.05", 0.0, 0.09], [63.8, -3.53, 48.41, "Br 2.48", 0.25, 1.35], [79.4, -3.27, 40.66, "Br 1.85", 1.1, 8.22], [94.7, -3.57, 45.61, "Br 2.93", 3.19, 1.13], [129.8, -4.76, 45.82, "Br 3.13", 1.74, 2.29], [164.8, -6.1, 45.95, "Br 4.13", 1.04, 2.83], [205.3, null, null, null, 1.67, 1.99]]}}, "the_hardest_collision": {"about": "The step with the greatest force on the projectile, before anything had left. Its potential energy counts from the slab at rest and the projectile far away, and is a single point in each method on r²SCAN's structures. ", "fs": 79.4, "depth_Å": -3.27, "nearest_atom": "Br", "distance_Å": 1.85, "r²SCAN_force_eV_per_Å": 22.0, "the_projectile's_kinetic_energy_eV": 40.66, "potential_energy_eV": {"r²SCAN": 8.23, "r²SCAN+rVV10": 8.11, "PBEsol": 7.56, "RPBE": 8.52}, "the_methods'_spread": "0.96 eV, which is 2% of the impact's energy"}, "starting_structure": {"about": "36 atoms at and beneath the first contact, relaxed in r²SCAN. All places are in Cartesian Å, with x and y from the aim, and z from the host's top. The line of flight crosses x = y = 0 at z = 4.09.", "cell": [[10.872, 10.872, 0.0], [-10.872, 10.872, 0.0], [0.0, 0.0, 27.7]], "r²SCAN_gap_on_these_k-points_eV": 1.2, "atoms": ["Br 2.33 -0.37 2.10", "Br -0.37 2.34 2.10", "Br -0.39 -3.08 2.10", "Br -3.09 -0.38 2.10", "Br 5.05 2.35 2.10", "Br 2.35 5.06 2.10", "Si 2.84 -0.88 -0.01", "Si -0.88 2.85 0.00", "Si 0.13 -3.59 -0.01", "Si -3.60 0.13 0.00", "Si 4.55 -2.58 0.00", "Si -2.59 4.56 -0.01", "Si 5.56 1.84 -0.01", "Si 1.83 5.57 0.00", "Si 1.83 -5.30 0.00", "Si -5.31 1.84 -0.01", "Si -1.81 1.05 -1.20", "Si 0.91 3.77 -1.20", "Si -4.52 -1.66 -1.20", "Si 3.63 -4.38 -1.20", "Si 1.05 -1.80 -1.21", "Si 3.76 0.92 -1.21", "Si -1.67 -4.52 -1.21", "Si -0.38 -0.37 -2.45", "Si 2.34 2.35 -2.45", "Si -3.10 -3.09 -2.45", "Si 2.34 -3.09 -2.69", "Si -3.09 2.34 -2.69", "Si 5.06 -0.38 -2.69", "Si -0.38 5.06 -2.69", "Si 0.98 0.99 -3.84", "Si -1.74 -1.73 -3.84", "Si 3.70 -1.73 -4.02", "Si -1.74 3.70 -4.02", "Si 2.31 -0.35 -5.29", "Si -0.35 2.31 -5.29"]}, "run_times": ["r²SCAN relaxation in VASP (192 atoms): 1,240 s on 32 vCPUs (AMD EPYC).", "single points of a free atom or molecule in VASP, in several spin states (r²SCAN) (1 atoms): 32 s on 16 vCPUs (AMD EPYC).", "a leg of a r²SCAN trajectory in VASP, 3 runs (193 atoms): 4,453 to 7,340 s each on 32 vCPUs (AMD EPYC, Intel Xeon).", "single points in VASP (r²SCAN, r²SCAN+rVV10, PBEsol, RPBE), 2 runs (192 to 193 atoms): 563 to 799 s each on 32 vCPUs (AMD EPYC).", "single points of a free atom or molecule in VASP, in several spin states (r²SCAN, r²SCAN+rVV10, PBEsol, RPBE) (1 atoms): 54 s on 16 vCPUs (AMD EPYC).", "r²SCAN single point in VASP, with Bader's charges by critic2 (192 atoms): 284 s on 32 vCPUs (AMD EPYC)."]}